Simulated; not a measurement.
{"formula": "MgGe2", "space_group": "R-3m", "property": "plasma frequency and Fermi velocity", "method": {"name": "r²SCAN", "program": "The DFT code and BoltzTraP2 26.3.1", "known_error": "In our tests on 28 metals, its plasma frequencies missed the measured ones by 13% in the median and were mostly too high, most of all in the magnets Fe and FeSn, at 1.7 and 2.6 times the measured."}, "notes": ["BoltzTraP2 interpolated the bands from 396 irreducible k-points. The sums over the Fermi surface are at 300 K, without spin–orbit coupling. The plasma frequency is Drude's, unscreened. All electrons are taken to have one mean free path λ, which isn't calculated. Correlations that make electrons heavier are left out."], "caution": "The crystal's structure or ground state is in some doubt; see the notes after the results.", "structure": {"cell": {"a": 3.919, "c": 14.026}, "sites": [["Mg", "3a", 0, 0, 0], ["Ge", "6c", 0, 0, 0.208]], "relaxed_in": "r²SCAN", "starting_structure": "a guess, made by putting other elements into another crystal's structure, and relaxing or resizing it with learned potentials"}, "values": {"plasma_frequency_eV": 4.38, "rms_fermi_velocity_1e5_m_per_s": 7.8, "resistivity_times_mean_free_path_1e-16_ohm_m2": 21.2, "lowest_plasma_frequency_eV": 3.75, "highest_plasma_frequency_eV": 5.44, "resistivity_times_mean_free_path_along_best_axis_1e-16_ohm_m2": 14.6, "resistivity_times_mean_free_path_along_worst_axis_1e-16_ohm_m2": 27.4}, "ground_state": {"method": "r²SCAN", "program": "dft", "energy_above_hull_meV_per_atom": 127, "magnetic_order": "none"}, "notes_on_the_results": {"notes": ["The plasma frequency is 3.75 eV in the ab plane and 5.44 along c, with a root mean square of 4.38. On their own k-mesh, these sums have 0.25 states per eV and atom at the Fermi level.", "The resistivity times λ is 27.4 × 10⁻¹⁶ Ω m² in the ab plane and 14.6 along c, with a harmonic mean of 21.2.", "The remaining notes are on the crystal's structure and ground state.", "Learned potentials relaxed some other structures of this formula and put them higher, and DFT didn't calculate them, so one may still be lower."]}, "run_times": {"this_property": ["r²SCAN single point with band energies, 3 runs (3 atoms, 700 k-points): from 7 s (bands at 144 k-points) to 12 s (bands at 320 k-points) on 4 vCPUs (AMD EPYC), summing to 28 s.", "BoltzTraP2, band interpolation and Boltzmann transport, 2 runs (3 atoms): 6 s (2 bands, 144 irreducible k-points) and 8 s (3 bands, 396 irreducible k-points) on 4 vCPUs (Intel Xeon).", "Together these used 2.8 vCPU-minutes."]}}